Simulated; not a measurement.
{"material": "P-3m1 Er₂O₂Se(01-11) on P2₁/c La₂SiO₅(10-1)", "family": "junctions of semiconductors and insulators", "design": {"substrate": "La2SiO5", "film": "Er2O2Se", "fit": 1}, "method": "One abrupt interface between two stoichiometric slabs in vacuum, at 0 K, with the film strained to the substrate. Indices are on the axes of each space group's standard setting. Each crystal was relaxed beforehand in r²SCAN+rVV10 in VASP. The learned potential PET-MAD ranked its faces and endings, and with D3 chose the arrangement, and but for magnetic metals and some other magnets set the film's thinning and inner displacements and each slab's far face, which DFT holds as they are. r²SCAN+rVV10 in our DFT code (PAW, 480 eV, dipole correction) relaxed up to 6 Å on each side of the interface, and the same atoms of each slab alone, for up to three pairs of endings. The values are those of the pair with the highest work of separation less the cost of its two cuts, which is the potential's less what the bare slabs gain in DFT. Band edges are those of the unstrained bulk crystals in HSE06, plus any spin–orbit shift from r²SCAN in VASP, lined up by the atoms' potentials in each slab's middle, and followed to the interface along any field there.", "check_against_measurements": {"summary": "The valence offsets were compared with published measurements on 103 pairs, whatever face was measured, and the conduction offsets on 40, many of them derived from measured gaps. They were 0.91 and 0.93 eV off (root mean square). Half of the valence offsets were within 0.38 eV, but 19 missed by over 1 eV, and the worst by 3.9 eV. Sorted afterwards, those with a face that is said to be made neutral by a partly filled plane, or with a warning of a field, did no better than predicting no change, and those with a gap of over 6 eV were about 1.2 eV off. The work and the dipole are unchecked. About a fifth of the library was added after this comparison: most of its magnets, ordered alloys and semimetals, every crystal of over 24 atoms, and those with Pr, Nd or a noble gas.", "properties": {"valence offset": {"bar": "missed, with a mean error in a change of 0.92 eV, against a bar of 0.35 and 1.76 for predicting no change", "least_change_taken_as_resolved": "0.95 eV"}, "conduction offset": {"bar": "missed, with a mean error in a change of 0.70 eV, against a bar of 0.35 and 1.42 for predicting no change", "least_change_taken_as_resolved": "0.95 eV"}}}, "known_limit": "Where our DFT code holds a lanthanide's 4f shell in the core, it uses pslibrary's PAW files with an added f projector. That projector was set by agreement with VASP, so a repeat in VASP isn't wholly independent.", "warnings": ["The 4f electrons of Er are held in the core, as for a trivalent atom, by pslibrary's PAW files with an added f projector that was set by agreement with VASP.", "Only those faces of La₂SiO₅ that have small cells were tried, so it may have one of lower energy.", "Nothing tests how far the two crystals would react in time, or whether this interface could be grown. Other faces, endings or oxygen contents can give very different values."], "caution": "Some of these results are doubtful; see the notes after them.", "substrate": {"formula": "La2SiO5", "space_group": "P2_1/c", "lattice_lengths_A": [9.279, 7.502, 7.012], "face": "(10-1)", "cells_in_the_ending": 1, "outer_planes_before_relaxing": "O₂, O₃ at 0.4 Å, La₂Si at 1.0 Å, La₂Si at 1.3 Å", "on_the_relaxed_bare_face": "each element's outermost atom lies at a depth of 0.0 Å for O, 0.9 Å for La and 1.0 Å for Si", "hse06_gap_eV": 6.24, "r2scan_rvv10_gap_without_spin_orbit_coupling_eV": 5.07, "spin_orbit_coupling_included": true, "bare_ionisation_energy_eV": 6.97, "bare_electron_affinity_eV": 0.72}, "film": {"formula": "Er2O2Se", "space_group": "P-3m1", "lattice_lengths_A": [3.767, 3.767, 6.712], "face": "(01-11)", "cells_in_the_ending": 1, "outer_planes_before_relaxing": "O, Er₂Se at 0.9 Å, O at 1.7 Å, O at 2.9 Å", "on_the_relaxed_bare_face": "each element's outermost atom lies at a depth of 0.0 Å for O, 0.4 Å for Se and 0.5 Å for Er", "note": "The lattice lengths are the unstrained crystal's, and the bare levels the strained film's.", "hse06_gap_eV": 2.97, "r2scan_rvv10_gap_without_spin_orbit_coupling_eV": 2.5, "spin_orbit_coupling_included": true, "bare_ionisation_energy_eV": 5.19, "bare_electron_affinity_eV": 2.22}, "fit": "5 cells of Er₂O₂Se(01-11) on 2 of La₂SiO₅(10-1), with [5-4-13] along [111], in 145.3 Å² and 367 atoms; the film is strained by +2.8% and +0.5% in the plane and −1.2% along its normal", "values": {"valence_offset_eV": 2.2, "conduction_offset_eV": -1.06, "work_of_separation_J_per_m2": 0.99, "shortest_distance_across_A": 2.19, "interface_dipole_eV": 0.43, "alignment": "straddling (type I), with the lower conduction edge in Er₂O₂Se and the higher valence edge in Er₂O₂Se"}, "standard_errors": {}, "definitions": {"valence_offset_eV": "The film's valence edge less the substrate's.", "conduction_offset_eV": "The film's conduction edge less the substrate's.", "work_of_separation_J_per_m2": "The energy to part the interface into two relaxed slabs, with the film still strained.", "shortest_distance_across_A": "The shortest distance between an atom of the substrate and one of the film.", "interface_dipole_eV": "How far joining raises the film's levels against the substrate's, from where a common vacuum level puts them."}, "search": ["the learned potential PET-MAD, with D3's dispersion, relaxed 32 placings, and has a work of separation of 0.98 J/m² for this one", "La₂SiO₅ ends, before relaxing and in one cell of its face, in O₂, O₃ at 0.4 Å, La₂Si at 1.0 Å, La₂Si at 1.3 Å", "Er₂O₂Se ends, before relaxing and in one cell of its face, in O, Er₂Se at 0.9 Å, O at 1.7 Å, O at 2.9 Å", "the potential has no spin, and was given Y in place of Er"], "other_endings": [], "bonding": "shortest distance across 2.19 Å (Er–O, the film's atom first); contacts within 1.17 times their covalent radii and 0.7 Å of both atoms' shortest: Er–O 4.8 per nm² at 2.19–2.54 Å, O–La 3.4 per nm² at 2.50–3.04 Å, Se–La 2.8 per nm² at 3.25–3.72 Å, Er–La 1.4 per nm² at 4.04–4.08 Å", "structure": {"cell_A": [[7.502, 9.682, 0.0], [-7.502, 9.682, 0.0], [0.0, 0.0, 51.84]], "symbols": "O O O O O La La Si Si La La O O O O O O O O O O La La Si Si La La O O O O O O O O O O La La Si Si La La O O O O O O O O O O La La Si Si La La O O O O O O O O O O La La Si Si La La O O O O O O O O O O La La Si Si La La O O O O O O O O O O La La Si Si La La O O O O O O O O O O La La Si Si La La O O O O O O O O O O La La Si Si La La O O O O O O O O O O La La Si Si La La O O O O O O O O O O La La Si Si La La O O O O O O O O O O La La Si Si La La O O O O O O Er Se Er O O Er Se Er O O Er Se Er O O Er Se Er O O Er Se Er O O Er Se Er O O Er Se Er O O Er Se Er O O Er Se Er O O Er Se Er O O Er Se Er O O Er Se Er O O Er Se Er O O Er Se Er O O Er Se Er O O Er Se Er O O Er Se Er O O Er Se Er O O Er Se Er O O Er Se Er O O Er Se Er O O Er Se Er O O Er Se Er O O Er Se Er O O Er Se Er O O Er Se Er O O Er Se Er O O Er Se Er O O Er Se Er O O Er Se Er O O Er Se Er O O Er Se Er O O Er Se Er O O Er Se Er O O Er Se Er O", "substrate_atoms": 192, "positions_from_the_learned_potential_A": [[0.63, 5.78, 6.64], [-3.57, 12.01, 6.91], [2.77, 9.48, 7.07], [-1.84, 14.14, 7.19], [6.58, 9.47, 7.29], [2.7, 4.43, 7.48], [0.91, 8.07, 7.56], [-0.51, 14.91, 7.68], [-4.39, 10.9, 7.77], [4.74, 8.19, 7.97], [-1.31, 11.77, 7.96], [2.89, 6.65, 8.26], [-5.67, 11.68, 8.37], [-0.93, 16.27, 8.53], [0.35, 4.16, 8.59], [-3.24, 10.45, 8.89], [3.22, 4.27, 9.76], [-0.32, 10.56, 10.06], [0.99, 8.15, 10.06], [-1.89, 12.68, 10.23], [4.7, 7.98, 10.32], [1.1, 2.95, 10.57], [2.81, 6.58, 10.7], [-3.17, 13.41, 10.85], [0.56, 9.49, 10.92], [-0.93, 16.3, 11.06], [-2.6, 10.26, 11.19], [0.97, 5.25, 11.47], [-5.66, 10.23, 11.55], [-2.76, 14.76, 11.68], [-4.03, 12.35, 11.75], [-0.53, 18.6, 12.01], [0.53, 2.81, 12.95], [4.03, 9.06, 13.21], [2.76, 6.65, 13.28], [-1.86, 11.17, 13.41], [-0.95, 16.17, 13.5], [-4.91, 11.18, 13.78], [0.94, 5.1, 13.9], [-0.58, 11.94, 14.03], [3.17, 8.0, 14.12], [-2.82, 14.84, 14.25], [6.35, 8.77, 14.36], [2.8, 3.77, 14.65], [1.89, 8.77, 14.73], [-0.99, 13.29, 14.87], [0.28, 1.21, 14.94], [4.28, 7.45, 15.2], [-4.28, 11.03, 16.13], [-0.28, 17.27, 16.39], [0.99, 5.19, 16.46], [-1.89, 9.71, 16.6], [-2.8, 14.71, 16.68], [-6.35, 9.71, 16.97], [2.82, 3.64, 17.08], [-3.17, 10.48, 17.22], [0.58, 6.54, 17.3], [-0.94, 13.38, 17.43], [4.91, 7.3, 17.55], [0.95, 2.31, 17.84], [1.86, 7.31, 17.92], [-2.76, 11.83, 18.05], [3.47, 9.42, 18.12], [-0.53, 15.67, 18.38], [0.53, 9.56, 19.32], [4.1, 6.06, 19.51], [2.81, 3.67, 19.66], [5.68, 8.2, 19.78], [-0.97, 13.24, 19.77], [2.64, 8.26, 20.16], [0.94, 2.15, 20.19], [6.9, 9.02, 20.41], [3.22, 5.05, 20.43], [-2.76, 11.89, 20.73], [-1.06, 15.43, 20.71], [-4.67, 10.43, 21.06], [1.95, 5.85, 20.98], [-0.95, 10.31, 21.26], [0.26, 7.88, 21.24], [-3.19, 14.22, 21.55], [3.5, 7.81, 22.37], [-0.8, 13.23, 22.46], [0.93, 2.24, 22.6], [-1.6, 16.4, 23.0], [-2.96, 11.54, 23.23], [1.61, 6.66, 23.29], [-4.87, 10.32, 23.46], [4.62, 7.57, 23.55], [0.8, 3.65, 23.4], [-1.11, 9.61, 23.64], [-2.7, 13.85, 23.85], [1.01, 8.81, 23.74], [2.26, 4.22, 23.72], [4.81, 9.04, 24.2], [3.87, 6.56, 24.61], [0.17, 11.56, 24.39], [0.63, 15.47, 6.64], [3.93, 12.01, 6.91], [-4.74, 9.48, 7.07], [-1.84, 4.46, 7.19], [-0.92, 9.47, 7.29], [2.7, 14.11, 7.48], [0.91, 17.75, 7.56], [-0.51, 5.23, 7.68], [3.11, 10.9, 7.77], [-2.77, 8.19, 7.97], [-1.31, 2.09, 7.96], [-4.62, 6.65, 8.26], [1.83, 11.68, 8.37], [-0.93, 6.59, 8.53], [0.35, 13.84, 8.59], [4.26, 10.45, 8.89], [3.22, 13.95, 9.76], [-0.32, 0.87, 10.06], [0.99, 17.84, 10.06], [-1.89, 2.99, 10.23], [-2.8, 7.98, 10.32], [1.1, 12.64, 10.57], [-4.69, 6.58, 10.7], [4.33, 13.41, 10.85], [-6.94, 9.49, 10.92], [-0.93, 6.62, 11.06], [4.9, 10.26, 11.19], [0.97, 14.93, 11.47], [1.84, 10.23, 11.55], [-2.76, 5.08, 11.68], [3.47, 12.35, 11.75], [-0.53, 8.92, 12.01], [0.53, 12.5, 12.95], [-3.47, 9.06, 13.21], [-4.74, 6.65, 13.28], [5.65, 11.17, 13.41], [-0.95, 6.49, 13.5], [2.6, 11.18, 13.78], [0.94, 14.78, 13.9], [-0.58, 2.26, 14.03], [-4.34, 8.0, 14.12], [-2.82, 5.16, 14.25], [-1.15, 8.77, 14.36], [2.8, 13.45, 14.65], [-5.61, 8.77, 14.73], [-0.99, 3.61, 14.87], [0.28, 10.89, 14.94], [-3.22, 7.45, 15.2], [3.22, 11.03, 16.13], [-0.28, 7.59, 16.39], [0.99, 14.87, 16.46], [5.61, 9.71, 16.6], [-2.8, 5.03, 16.68], [1.15, 9.71, 16.97], [2.82, 13.32, 17.08], [4.34, 10.48, 17.22], [0.58, 16.22, 17.3], [-0.94, 3.7, 17.43], [-2.6, 7.3, 17.55], [0.95, 11.99, 17.84], [-5.65, 7.31, 17.92], [4.74, 11.83, 18.05], [-4.03, 9.42, 18.12], [-0.53, 5.98, 18.38], [-6.97, 9.56, 19.32], [-3.56, 6.16, 19.62], [2.8, 13.39, 19.69], [-1.85, 8.25, 19.76], [-0.98, 3.58, 19.89], [-4.96, 8.2, 20.22], [0.92, 11.93, 20.34], [-0.56, 8.98, 20.37], [3.1, 14.77, 20.54], [4.62, 11.96, 20.68], [-1.15, 5.89, 20.7], [2.76, 10.47, 21.15], [1.74, 15.44, 21.07], [6.43, 10.39, 21.17], [0.28, 17.73, 21.38], [-3.21, 4.64, 21.61], [-4.58, 7.91, 22.73], [-0.1, 4.82, 22.67], [1.74, 12.62, 22.69], [-1.99, 7.12, 23.1], [4.66, 11.93, 23.16], [0.79, 16.62, 23.67], [2.61, 10.5, 23.56], [-3.43, 7.42, 23.8], [0.41, 12.98, 23.55], [6.5, 10.63, 23.75], [-2.32, 4.47, 23.84], [-6.9, 9.08, 24.45], [0.34, 14.37, 24.44], [-3.3, 8.78, 24.72], [-3.89, 6.08, 24.59], [-0.24, 3.21, 24.58], [-1.07, 16.89, 45.2], [-2.04, 14.95, 44.64], [3.1, 7.21, 44.76], [0.9, 16.89, 44.28], [-0.03, 14.96, 43.56], [-2.59, 14.96, 42.45], [3.93, 7.21, 41.73], [1.71, 16.89, 41.54], [-0.56, 14.96, 41.41], [-1.54, 16.9, 40.72], [3.49, 7.19, 39.43], [2.51, 5.23, 38.72], [0.27, 14.95, 38.61], [5.54, 7.25, 38.5], [-2.94, 14.97, 37.79], [2.05, 5.25, 36.53], [1.08, 14.91, 35.82], [-1.16, 16.89, 35.71], [4.11, 5.31, 35.6], [3.13, 7.22, 34.89], [0.62, 14.93, 33.63], [-0.36, 16.84, 32.92], [-2.59, 14.95, 32.81], [2.67, 7.25, 32.7], [1.7, 16.91, 31.99], [-0.78, 16.86, 30.69], [-1.76, 14.95, 29.98], [3.46, 7.2, 29.82], [1.25, 16.88, 29.71], [0.27, 14.89, 28.96], [-2.3, 14.96, 27.82], [4.33, 7.16, 26.87], [2.11, 9.19, 26.75], [-0.25, 14.85, 26.71], [-1.07, 16.75, 26.06], [-1.07, 13.02, 45.2], [-2.04, 11.08, 44.64], [-4.4, 13.02, 44.76], [0.9, 13.02, 44.28], [-0.03, 11.08, 43.56], [-2.59, 11.08, 42.45], [-3.57, 13.01, 41.73], [1.71, 13.02, 41.54], [-0.56, 11.09, 41.41], [-1.54, 13.03, 40.72], [-4.01, 13.0, 39.43], [-4.99, 11.04, 38.72], [0.27, 11.08, 38.61], [-1.96, 13.06, 38.5], [-2.94, 11.1, 37.79], [-5.45, 11.06, 36.53], [1.08, 11.04, 35.82], [-1.16, 13.01, 35.71], [-3.4, 11.12, 35.6], [-4.37, 13.03, 34.89], [0.62, 11.06, 33.63], [-0.36, 12.97, 32.92], [-2.59, 11.08, 32.81], [-4.83, 13.06, 32.7], [1.7, 13.03, 31.99], [-0.79, 13.0, 30.7], [-1.74, 11.06, 30.0], [-4.02, 13.0, 29.95], [1.26, 13.01, 29.73], [0.3, 11.11, 28.96], [-2.25, 11.09, 27.81], [-3.32, 13.01, 27.31], [1.94, 5.28, 26.79], [-0.24, 11.2, 26.71], [-1.59, 13.08, 26.01], [-1.07, 9.15, 45.2], [-2.04, 7.21, 44.64], [-4.4, 9.15, 44.76], [0.9, 9.15, 44.28], [-0.03, 7.21, 43.56], [-2.59, 7.21, 42.45], [-3.57, 9.14, 41.73], [1.71, 9.14, 41.54], [-0.56, 7.22, 41.41], [-1.54, 9.15, 40.72], [-4.01, 9.12, 39.43], [-4.99, 7.16, 38.72], [0.27, 7.21, 38.61], [-1.96, 9.19, 38.5], [-2.94, 7.22, 37.79], [-5.45, 7.19, 36.53], [1.08, 7.16, 35.82], [-1.16, 9.14, 35.71], [-3.4, 7.25, 35.6], [-4.37, 9.16, 34.89], [0.62, 7.19, 33.63], [-0.36, 9.1, 32.92], [-2.59, 7.21, 32.81], [-4.83, 9.19, 32.7], [1.7, 9.16, 31.99], [-0.77, 9.15, 30.69], [-1.78, 7.23, 30.01], [-4.02, 9.15, 29.83], [1.27, 9.16, 29.7], [0.25, 7.23, 28.98], [-2.26, 7.27, 27.79], [-3.17, 9.16, 26.99], [-5.38, 11.11, 26.61], [-0.25, 7.23, 26.84], [-1.06, 9.23, 26.12], [-1.07, 5.27, 45.2], [-2.04, 3.34, 44.64], [3.1, 14.96, 44.76], [0.9, 5.28, 44.28], [-0.03, 3.34, 43.56], [4.91, 13.02, 42.45], [-3.57, 5.27, 41.73], [1.71, 5.27, 41.54], [-0.56, 3.34, 41.41], [-1.54, 5.28, 40.72], [-4.01, 5.25, 39.43], [2.51, 12.97, 38.72], [0.27, 3.33, 38.61], [-1.96, 5.31, 38.5], [4.56, 13.03, 37.79], [2.05, 13.0, 36.53], [1.08, 3.29, 35.82], [-1.16, 5.27, 35.71], [4.11, 13.06, 35.6], [3.13, 14.97, 34.89], [0.62, 3.31, 33.63], [-0.36, 5.23, 32.92], [4.91, 13.01, 32.81], [2.67, 15.0, 32.7], [1.7, 5.29, 31.99], [-0.79, 5.29, 30.69], [-1.74, 3.34, 30.01], [-4.01, 5.27, 29.87], [1.25, 5.29, 29.72], [0.29, 3.31, 29.03], [-2.25, 3.36, 27.82], [-3.3, 5.36, 27.1], [-5.5, 7.18, 26.89], [-0.28, 3.35, 26.79], [-1.35, 5.33, 26.05], [-1.07, 1.4, 45.2], [5.46, 9.15, 44.64], [3.1, 11.08, 44.76], [0.9, 1.4, 44.28], [-0.03, 18.83, 43.56], [4.91, 9.15, 42.45], [3.93, 11.08, 41.73], [-5.79, 11.08, 41.54], [6.94, 9.15, 41.41], [5.96, 11.09, 40.72], [3.49, 11.06, 39.43], [2.51, 9.1, 38.72], [0.27, 18.82, 38.61], [5.54, 11.12, 38.5], [4.56, 9.16, 37.79], [2.05, 9.12, 36.53], [-6.42, 9.1, 35.82], [6.34, 11.08, 35.71], [4.11, 9.19, 35.6], [3.13, 11.1, 34.89], [-6.88, 9.12, 33.63], [-0.36, 1.35, 32.92], [4.91, 9.14, 32.81], [2.67, 11.12, 32.7], [-5.8, 11.1, 31.99], [-0.8, 1.37, 30.7], [5.75, 9.09, 29.98], [3.52, 11.07, 29.9], [-6.27, 11.06, 29.74], [0.29, 18.83, 28.99], [5.28, 9.02, 27.79], [4.34, 11.01, 27.23], [2.22, 12.92, 26.62], [-0.18, 18.7, 26.73], [6.27, 10.99, 26.19]], "relaxed_positions_A": [[0.63, 5.78, 6.64], [-3.57, 12.01, 6.91], [2.77, 9.48, 7.07], [-1.84, 14.14, 7.19], [6.58, 9.47, 7.29], [2.7, 4.43, 7.48], [0.91, 8.07, 7.56], [-0.51, 14.91, 7.68], [-4.39, 10.9, 7.77], [4.74, 8.19, 7.97], [-1.31, 11.77, 7.96], [2.89, 6.65, 8.26], [-5.67, 11.68, 8.37], [-0.93, 16.27, 8.53], [0.35, 4.16, 8.59], [-3.24, 10.45, 8.89], [3.22, 4.27, 9.76], [-0.32, 10.56, 10.06], [0.99, 8.15, 10.06], [-1.89, 12.68, 10.23], [4.7, 7.98, 10.32], [1.1, 2.95, 10.57], [2.81, 6.58, 10.7], [-3.17, 13.41, 10.85], [0.56, 9.49, 10.92], [-0.93, 16.3, 11.06], [-2.6, 10.26, 11.19], [0.97, 5.25, 11.47], [-5.66, 10.23, 11.55], [-2.76, 14.76, 11.68], [-4.03, 12.35, 11.75], [-0.53, 18.6, 12.01], [0.53, 2.81, 12.95], [4.03, 9.06, 13.21], [2.76, 6.65, 13.28], [-1.86, 11.17, 13.41], [-0.95, 16.17, 13.5], [-4.91, 11.18, 13.78], [0.94, 5.1, 13.9], [-0.58, 11.94, 14.03], [3.17, 8.0, 14.12], [-2.82, 14.84, 14.25], [6.35, 8.77, 14.36], [2.8, 3.77, 14.65], [1.89, 8.77, 14.73], [-0.99, 13.29, 14.87], [0.28, 1.21, 14.94], [4.28, 7.45, 15.2], [-4.28, 11.03, 16.13], [-0.28, 17.27, 16.39], [0.99, 5.19, 16.46], [-1.89, 9.71, 16.6], [-2.8, 14.71, 16.68], [-6.35, 9.71, 16.97], [2.82, 3.64, 17.08], [-3.17, 10.48, 17.22], [0.58, 6.54, 17.3], [-0.94, 13.38, 17.43], [4.91, 7.3, 17.55], [0.95, 2.31, 17.84], [1.86, 7.31, 17.92], [-2.76, 11.83, 18.05], [3.47, 9.42, 18.12], [-0.53, 15.67, 18.38], [0.53, 9.56, 19.32], [4.11, 6.06, 19.52], [2.8, 3.67, 19.67], [5.67, 8.19, 19.8], [-0.97, 13.24, 19.78], [2.63, 8.25, 20.16], [0.95, 2.14, 20.19], [6.9, 9.02, 20.41], [3.22, 5.05, 20.43], [-2.76, 11.89, 20.74], [-1.07, 15.45, 20.71], [-4.66, 10.42, 21.08], [1.95, 5.87, 20.99], [-0.94, 10.31, 21.27], [0.27, 7.87, 21.24], [-3.19, 14.22, 21.56], [3.5, 7.85, 22.42], [-0.8, 13.24, 22.48], [0.93, 2.23, 22.61], [-1.6, 16.39, 23.01], [-2.96, 11.53, 23.25], [1.63, 6.65, 23.3], [-4.87, 10.3, 23.48], [4.63, 7.57, 23.58], [0.81, 3.64, 23.41], [-1.11, 9.61, 23.66], [-2.69, 13.84, 23.86], [0.98, 8.78, 23.76], [2.28, 4.22, 23.72], [4.85, 9.03, 24.27], [3.89, 6.56, 24.65], [0.15, 11.56, 24.43], [0.63, 15.47, 6.64], [3.93, 12.01, 6.91], [-4.74, 9.48, 7.07], [-1.84, 4.46, 7.19], [-0.92, 9.47, 7.29], [2.7, 14.11, 7.48], [0.91, 17.75, 7.56], [-0.51, 5.23, 7.68], [3.11, 10.9, 7.77], [-2.77, 8.19, 7.97], [-1.31, 2.09, 7.96], [-4.62, 6.65, 8.26], [1.83, 11.68, 8.37], [-0.93, 6.59, 8.53], [0.35, 13.84, 8.59], [4.26, 10.45, 8.89], [3.22, 13.95, 9.76], [-0.32, 0.87, 10.06], [0.99, 17.84, 10.06], [-1.89, 2.99, 10.23], [-2.8, 7.98, 10.32], [1.1, 12.64, 10.57], [-4.69, 6.58, 10.7], [4.33, 13.41, 10.85], [-6.94, 9.49, 10.92], [-0.93, 6.62, 11.06], [4.9, 10.26, 11.19], [0.97, 14.93, 11.47], [1.84, 10.23, 11.55], [-2.76, 5.08, 11.68], [3.47, 12.35, 11.75], [-0.53, 8.92, 12.01], [0.53, 12.5, 12.95], [-3.47, 9.06, 13.21], [-4.74, 6.65, 13.28], [5.65, 11.17, 13.41], [-0.95, 6.49, 13.5], [2.6, 11.18, 13.78], [0.94, 14.78, 13.9], [-0.58, 2.26, 14.03], [-4.34, 8.0, 14.12], [-2.82, 5.16, 14.25], [-1.15, 8.77, 14.36], [2.8, 13.45, 14.65], [-5.61, 8.77, 14.73], [-0.99, 3.61, 14.87], [0.28, 10.89, 14.94], [-3.22, 7.45, 15.2], [3.22, 11.03, 16.13], [-0.28, 7.59, 16.39], [0.99, 14.87, 16.46], [5.61, 9.71, 16.6], [-2.8, 5.03, 16.68], [1.15, 9.71, 16.97], [2.82, 13.32, 17.08], [4.34, 10.48, 17.22], [0.58, 16.22, 17.3], [-0.94, 3.7, 17.43], [-2.6, 7.3, 17.55], [0.95, 11.99, 17.84], [-5.65, 7.31, 17.92], [4.74, 11.83, 18.05], [-4.03, 9.42, 18.12], [-0.53, 5.98, 18.38], [-6.97, 9.56, 19.32], [-3.57, 6.18, 19.64], [2.79, 13.4, 19.69], [-1.86, 8.25, 19.78], [-0.97, 3.57, 19.89], [-4.97, 8.2, 20.22], [0.92, 11.93, 20.34], [-0.56, 8.98, 20.37], [3.09, 14.77, 20.55], [4.62, 11.97, 20.67], [-1.14, 5.9, 20.7], [2.77, 10.47, 21.14], [1.72, 15.43, 21.1], [6.43, 10.39, 21.18], [0.29, 17.74, 21.38], [-3.22, 4.64, 21.61], [-4.58, 7.89, 22.78], [-0.09, 4.82, 22.68], [1.72, 12.59, 22.71], [-1.97, 7.13, 23.12], [4.65, 11.93, 23.18], [0.79, 16.62, 23.68], [2.62, 10.46, 23.54], [-3.41, 7.41, 23.83], [0.4, 12.97, 23.57], [6.5, 10.64, 23.75], [-2.3, 4.48, 23.83], [-6.93, 9.08, 24.46], [0.35, 14.36, 24.47], [-3.28, 8.77, 24.76], [-3.83, 6.07, 24.66], [-0.23, 3.22, 24.59], [-1.09, 16.9, 45.05], [-2.05, 14.97, 44.48], [3.09, 7.22, 44.61], [0.89, 16.9, 44.12], [-0.05, 14.97, 43.4], [-2.61, 14.97, 42.29], [3.91, 7.22, 41.57], [1.69, 16.9, 41.38], [-0.58, 14.97, 41.25], [-1.56, 16.91, 40.57], [3.47, 7.2, 39.28], [2.49, 5.24, 38.57], [0.26, 14.96, 38.45], [5.52, 7.26, 38.34], [-2.95, 14.98, 37.63], [2.04, 5.26, 36.38], [1.06, 14.92, 35.67], [-1.18, 16.9, 35.56], [4.09, 5.33, 35.44], [3.11, 7.24, 34.73], [0.6, 14.94, 33.48], [-0.37, 16.86, 32.77], [-2.61, 14.96, 32.66], [2.65, 7.26, 32.54], [1.68, 16.92, 31.83], [-0.8, 16.87, 30.58], [-1.76, 14.97, 29.89], [3.44, 7.21, 29.73], [1.22, 16.89, 29.61], [0.25, 14.9, 28.91], [-2.31, 14.97, 27.77], [4.34, 7.16, 26.85], [2.13, 9.21, 26.71], [-0.28, 14.86, 26.69], [-1.07, 16.76, 26.08], [-1.09, 13.03, 45.05], [-2.05, 11.09, 44.48], [-4.41, 13.03, 44.61], [0.89, 13.03, 44.12], [-0.05, 11.09, 43.4], [-2.61, 11.1, 42.29], [-3.59, 13.03, 41.57], [1.69, 13.03, 41.38], [-0.58, 11.1, 41.25], [-1.56, 13.04, 40.57], [-4.03, 13.01, 39.28], [-5.01, 11.05, 38.57], [0.26, 11.09, 38.45], [-1.98, 13.07, 38.34], [-2.95, 11.11, 37.63], [-5.47, 11.07, 36.38], [1.06, 11.05, 35.67], [-1.18, 13.03, 35.56], [-3.41, 11.13, 35.44], [-4.39, 13.04, 34.73], [0.6, 11.07, 33.48], [-0.37, 12.98, 32.77], [-2.61, 11.09, 32.66], [-4.85, 13.07, 32.54], [1.68, 13.04, 31.83], [-0.8, 13.01, 30.59], [-1.73, 11.07, 29.9], [-4.04, 13.02, 29.86], [1.24, 13.03, 29.62], [0.28, 11.12, 28.91], [-2.25, 11.12, 27.77], [-3.32, 13.01, 27.27], [1.92, 5.3, 26.75], [-0.26, 11.22, 26.69], [-1.56, 13.09, 26.04], [-1.09, 9.16, 45.05], [-2.05, 7.22, 44.48], [-4.41, 9.16, 44.61], [0.89, 9.16, 44.12], [-0.05, 7.22, 43.4], [-2.61, 7.22, 42.29], [-3.59, 9.15, 41.57], [1.69, 9.16, 41.38], [-0.58, 7.23, 41.25], [-1.56, 9.17, 40.57], [-4.03, 9.14, 39.28], [-5.01, 7.17, 38.57], [0.26, 7.22, 38.45], [-1.98, 9.2, 38.34], [-2.95, 7.24, 37.63], [-5.47, 7.2, 36.38], [1.06, 7.17, 35.67], [-1.18, 9.15, 35.56], [-3.41, 7.26, 35.44], [-4.39, 9.17, 34.73], [0.6, 7.2, 33.48], [-0.37, 9.11, 32.77], [-2.61, 7.22, 32.66], [-4.85, 9.2, 32.54], [1.68, 9.17, 31.83], [-0.79, 9.15, 30.58], [-1.79, 7.24, 29.91], [-4.04, 9.17, 29.74], [1.25, 9.17, 29.6], [0.23, 7.25, 28.92], [-2.27, 7.29, 27.74], [-3.16, 9.19, 26.98], [-5.37, 11.14, 26.58], [-0.28, 7.24, 26.81], [-1.06, 9.25, 26.16], [-1.09, 5.29, 45.05], [-2.05, 3.35, 44.48], [3.09, 14.97, 44.61], [0.89, 5.29, 44.12], [-0.05, 3.35, 43.4], [4.89, 13.03, 42.29], [-3.59, 5.28, 41.57], [1.69, 5.28, 41.38], [-0.58, 3.36, 41.25], [-1.56, 5.29, 40.57], [-4.03, 5.26, 39.28], [2.49, 12.98, 38.57], [0.26, 3.34, 38.45], [-1.98, 5.33, 38.34], [4.55, 13.04, 37.63], [2.04, 13.01, 36.38], [1.06, 3.3, 35.67], [-1.18, 5.28, 35.56], [4.09, 13.07, 35.44], [3.11, 14.98, 34.73], [0.6, 3.33, 33.48], [-0.37, 5.24, 32.77], [4.89, 13.03, 32.66], [2.65, 15.01, 32.54], [1.68, 5.3, 31.83], [-0.81, 5.3, 30.58], [-1.75, 3.35, 29.91], [-4.03, 5.29, 29.77], [1.22, 5.3, 29.62], [0.28, 3.33, 28.98], [-2.27, 3.36, 27.77], [-3.3, 5.4, 27.05], [-5.52, 7.2, 26.84], [-0.31, 3.36, 26.77], [-1.33, 5.33, 26.09], [-1.09, 1.41, 45.05], [5.45, 9.16, 44.48], [3.09, 11.09, 44.61], [0.89, 1.41, 44.12], [-0.05, 18.84, 43.4], [4.89, 9.16, 42.29], [3.91, 11.09, 41.57], [-5.81, 11.09, 41.38], [6.92, 9.16, 41.25], [5.95, 11.1, 40.57], [3.47, 11.07, 39.28], [2.49, 9.11, 38.57], [0.26, 18.84, 38.45], [5.52, 11.13, 38.34], [4.55, 9.17, 37.63], [2.04, 9.14, 36.38], [-6.44, 9.11, 35.67], [6.32, 11.09, 35.56], [4.09, 9.2, 35.44], [3.11, 11.11, 34.73], [-6.9, 9.14, 33.48], [-0.37, 1.37, 32.77], [4.89, 9.15, 32.66], [2.65, 11.13, 32.54], [-5.82, 11.11, 31.83], [-0.81, 1.38, 30.59], [5.75, 9.1, 29.88], [3.5, 11.08, 29.81], [-6.3, 11.07, 29.64], [0.28, 18.84, 28.93], [5.27, 9.03, 27.74], [4.35, 11.01, 27.2], [2.2, 12.96, 26.68], [-0.21, 18.71, 26.69], [6.28, 11.01, 26.21]], "largest_force_eV_per_A": 0.043}, "notes_on_the_results": {"warnings": ["The joined cell has rearranged, moving an atom of O in La₂SiO₅ by 1.5 Å, and another search could end elsewhere."]}, "run_times": ["structure search with the learned potential PET-MAD and D3 (367 atoms): 1,855 s on 16 vCPUs (AMD EPYC).", "r²SCAN+rVV10 potentials and edges of a bulk crystal in our DFT code, 2 runs (5 to 32 atoms): 4 to 19 s each on 16 vCPUs (AMD EPYC, Intel Xeon).", "HSE06 band edges of a bulk crystal in our DFT code (32 atoms): 12 s on 60 vCPUs (AMD EPYC).", "HSE06 band edges of a bulk crystal in our DFT code (5 atoms): 28 s on 16 vCPUs (AMD EPYC).", "r²SCAN+rVV10 relaxation of a slab in our DFT code (367 atoms): 3,267 s on 60 vCPUs (Intel Xeon).", "r²SCAN+rVV10 single point of a slab in our DFT code, 3 runs (175 to 367 atoms): 161 to 715 s each on 16 vCPUs (Intel Xeon).", "r²SCAN+rVV10 relaxation of a slab in our DFT code, 2 runs (175 to 192 atoms): 261 to 795 s each on 16 vCPUs (Intel Xeon).", "r²SCAN+rVV10 relaxation of a slab in our DFT code, with no result as it stopped with an error, 2 runs: 2,043 to 2,270 s each on 16 vCPUs (Intel Xeon)."]}